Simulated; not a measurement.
{"formula": "Ac(OH)2Br", "space_group": "P2_1/m", "property": "band gap", "method": {"name": "HSE06, without phonons or spin–orbit coupling, but for the values that name the coupling", "program": "dft", "known_error": "In our tests on crystals other than halides to which it gave 4 to 6 eV, HSE06 missed 14 measured band gaps by 0.4 eV on average, nearly always too narrow, and 28 edges of absorption by as much, either way."}, "notes": ["The change that spin–orbit coupling makes to the gap is from HSE06 made self-consistent with it."], "structure": {"cell": {"a": 6.584, "b": 4.197, "c": 7.353, "beta": 113.93}, "sites": [["Ac", "2e", 0.1876, 0.25, 0.371], ["O", "2e", 0.0731, 0.25, 0.6621], ["O", "2e", 0.604, 0.25, 0.4255], ["H", "2e", 0.1936, 0.25, 0.7928], ["H", "2e", 0.6054, 0.25, 0.2946], ["Br", "2e", 0.7301, 0.25, 0.9427]], "relaxed_in": "r²SCAN", "starting_structure": "a guess, made by putting other elements into another crystal's structure, and relaxing or resizing it with learned potentials"}, "values": {"band_gap_eV": 5.77, "gap_type": "direct", "valence_top_at": "Γ", "conduction_bottom_at": "Γ", "least_direct_gap_eV": 5.77, "band_gap_with_spin_orbit_eV": 5.58, "least_direct_gap_with_spin_orbit_eV": 5.58}, "ground_state": {"method": "r²SCAN", "program": "dft", "energy_above_hull_meV_per_atom": 0, "band_gap_eV": 5.17, "band_gap_with_spin_orbit_eV": 5.01, "magnetic_order": "none"}, "run_times": {"this_property": ["HSE06 single point with band energies (12 atoms, 45 k-points, bands at 4 k-points): 19 s on 16 vCPUs (AMD EPYC).", "HSE06 single point (12 atoms, 24 k-points): 11 s on 16 vCPUs (AMD EPYC).", "HSE06+SOC single point (12 atoms, 24 k-points): 3.0 min on 16 vCPUs (AMD EPYC).", "Together these used 57 vCPU-minutes."]}}